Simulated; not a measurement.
{"formula": "Zr5P2Se4", "space_group": "R-3m", "property": "orbital make-up of the electronic states", "method": {"name": "r²SCAN+rVV10, with Löwdin's projections of the states", "program": "our DFT code", "known_error": "In our tests on 61 crystals, our DFT code and VASP agreed within 0.05 eV on a centre and 1 point on a share nine times in ten, but another choice of orbitals often changes a share by 10 to 60% of itself, and typically moves a centre by 0.1 eV, or by 0.3 for an early metal's d and 0.7 for a metal's p."}, "notes": ["Our DFT code projects the states on free atoms' orbitals, made orthogonal by Löwdin's method, and our own script averages over energy, so counts and shares are approximate.", "A shell's centre is the mean energy of the middle 80% of its filled states, over all its element's atoms, and its marks are the means around their 10% and 90% points. Its count includes its share of the bonds, so a formally empty shell has one too.", "Energies are from the Fermi level, and states are counted down to −17 eV. A shell may have gaps between its marks, so its centre is a mean and needn't be a level. Weight in a distant band can pull a mark far out, and the centre too.", "Densities of states are of both spins, and are converged to about 5%, except beside narrow peaks and in dips. Those at the Fermi level are averaged over about 0.1 eV, so beside a steep edge they take in its tail.", "The rest of the states lies in shells that aren't named, such as most elements' outer s, or in no orbital, as between the atoms. Most metals' empty p shells aren't projected on, so their neighbours' counts and shares take in part of that weight.", "These states are calculated without spin–orbit coupling, which would split Se 4p."], "values": {"filled_shells": {"Zr 4d": {"electrons_per_atom": 3.1, "centre_eV": -3.17, "lower_mark_eV": null, "upper_mark_eV": -0.5}, "P 3p": {"electrons_per_atom": 3.7, "centre_eV": -4.22, "lower_mark_eV": -5.6, "upper_mark_eV": -2.7}, "Se 4p": {"electrons_per_atom": 4.5, "centre_eV": -3.91, "lower_mark_eV": -6.2, "upper_mark_eV": -1.7}}, "states_at_the_fermi_level_per_eV_per_atom": 0.27, "mean_states_per_eV_per_atom_in_ranges_from_the_fermi_level": {"−1.5 to 0 eV": 0.37, "−0.3 to 0 eV": 0.28, "0 to 0.3 eV": 0.27, "0 to 1.5 eV": 0.48}, "shares_at_the_fermi_level_percent": {"Zr 4d": 84, "Se 4p": 8, "P 3p": 3, "the rest": 5}, "states_at_the_fermi_level_per_eV_per_atom_of_its_element": {"Zr 4d": 0.5, "P 3p": 0.041, "Se 4p": 0.063}}, "structure": {"cell": {"a": 3.691, "c": 58.204}, "sites": [["Zr", "3a", 0, 0, 0], ["Zr", "6c", 0, 0, 0.0624], ["Zr", "6c", 0, 0, 0.446], ["P", "6c", 0, 0, 0.2466], ["Se", "6c", 0, 0, 0.1408], ["Se", "6c", 0, 0, 0.3633]], "relaxed_in": "r²SCAN+rVV10", "starting_structure": "a guess, made by putting other elements into another crystal's structure, and relaxing or resizing it with learned potentials"}, "ground_state": {"method": "r²SCAN+rVV10", "program": "our DFT code", "energy_above_hull_meV_per_atom": 56, "magnetic_order": "none"}, "notes_on_the_results": {"notes": ["Part of Zr 4d lies far down, among the s bands, which pull its lower mark down to −8.4 eV, so that isn't given as a value.", "Within 1.5 eV of the Fermi level the density of states, per eV and atom and averaged over about 0.1 eV, is highest (0.83) at +1.30 eV. Within 1.5 eV of the Fermi level it is lowest (0.24) at −0.10 eV."]}, "run_times": {"this_property": ["Our DFT code, r²SCAN+rVV10 single point with density of states (11 atoms, 11×11×11 k-mesh, 21×21×21 k-mesh for the density of states): 73 s on 16 vCPUs (AMD EPYC)."]}}